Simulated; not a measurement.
{"material": "amorphous Ge₂₆Se₃₇Te₃₇", "family": "chalcogenide glasses", "design": {"Ge": 26, "As": 0, "Sb": 0, "Si": 0, "Ga": 0, "chalcogens": {"Te": 50, "Se": 50}}, "nominal_atomic_percent": {"Ge": 26, "Se": 37.0, "Te": 37.0}, "method": "One small cell of this glass, which a learned potential quenched from the melt. r²SCAN-D3 in the DFT code relaxed the atoms without spin, in a cell whose volume the potential had set, and HSE06 was run on the result. A gap lies between a cell's highest filled and lowest empty levels at Γ. The gap without tail states leaves about four orbitals per hundred atoms out of each band. The formation energy is from the elements' crystals, with no correction. The quench is many orders of magnitude faster than any real melt's, and the glass has no hydrogen or pores, so a deposited film may be denser or lighter. This composition may crystallise or unmix when it is really melted. In tests r²SCAN-D3 lowered the potential's resting cells by 20 to 75 meV/atom, so the potential's structures are approximate.", "check_against_measurements": "None of these values has been checked against measurements.", "atoms_in_the_cell": {"Ge": 21, "Se": 30, "Te": 30}, "shows_crystalline_order": false, "formation_energy_ev_per_atom": -0.054, "r2scan_gap_ev": 0.701, "r2scan_gap_without_tail_states_ev": 1.11, "hse06_gap_ev": 1.094, "hse06_gap_without_tail_states_ev": 1.541, "relaxation": {"converged": true, "steps": 19, "energy_change_ev": -2.444, "largest_force_left_ev_per_angstrom": 0.023}, "structure_from_the_learned_potential": {"cubic_cell_side_angstrom": 13.99, "positions_angstrom": {"Ge": [[10.593, 9.843, 9.706], [8.882, 11.365, 4.753], [11.768, 10.415, 13.132], [6.473, 2.3, 5.06], [13.604, 4.939, 8.491], [13.821, 11.835, 1.797], [9.914, 8.864, 2.366], [2.722, 10.505, 0.139], [4.223, 1.302, 7.055], [2.385, 12.683, 3.95], [12.244, 4.208, 11.139], [12.765, 12.824, 4.861], [5.137, 4.39, 1.67], [5.454, 4.285, 12.147], [9.456, 12.854, 11.315], [3.422, 7.775, 2.334], [6.516, 9.83, 2.283], [5.213, 6.424, 9.275], [9.47, 12.436, 7.729], [1.876, 0.398, 7.141], [7.887, 8.42, 7.9]], "Se": [[10.102, 7.858, 8.474], [6.354, 5.531, 13.956], [13.504, 9.785, 0.66], [7.467, 11.936, 2.912], [4.311, 9.841, 3.21], [10.789, 9.996, 4.292], [8.926, 0.132, 9.331], [0.47, 10.997, 3.969], [7.398, 3.574, 10.95], [4.315, 2.3, 12.846], [13.931, 5.822, 10.665], [9.701, 10.12, 0.322], [1.238, 12.131, 7.652], [7.802, 8.043, 3.133], [4.844, 1.616, 9.353], [1.588, 10.847, 11.762], [6.477, 8.379, 9.85], [7.731, 10.758, 6.934], [3.011, 7.865, 0.044], [9.648, 13.489, 5.597], [8.664, 10.647, 10.842], [3.82, 5.588, 10.996], [11.652, 3.628, 8.905], [11.563, 11.446, 8.243], [5.942, 0.115, 5.897], [0.929, 1.708, 8.922], [12.204, 9.035, 11.237], [4.725, 6.016, 3.353], [1.578, 3.738, 7.873], [4.553, 3.413, 5.928]], "Te": [[9.423, 5.432, 5.288], [13.167, 6.657, 6.638], [3.238, 11.377, 6.339], [7.969, 13.747, 13.281], [2.92, 3.412, 0.7], [10.424, 2.537, 1.743], [11.208, 6.6, 2.327], [12.788, 4.489, 4.961], [10.296, 5.367, 12.421], [11.803, 13.278, 2.348], [1.805, 13.439, 11.263], [13.075, 3.031, 1.042], [1.766, 8.251, 8.633], [5.126, 11.607, 13.412], [3.76, 7.039, 7.183], [4.305, 13.232, 10.083], [9.225, 2.227, 13.252], [12.236, 6.781, 13.802], [6.416, 9.275, 13.722], [7.01, 4.667, 8.62], [3.427, 9.638, 10.36], [8.884, 2.853, 6.03], [11.936, 12.838, 12.184], [1.129, 7.594, 3.56], [1.21, 4.838, 3.603], [1.857, 13.242, 1.039], [6.991, 6.627, 6.119], [6.673, 2.405, 2.47], [13.377, 2.217, 12.425], [0.761, 0.856, 4.794]]}}, "structure_relaxed_by_dft": {"cubic_cell_side_angstrom": 13.99, "positions_angstrom": {"Ge": [[10.541, 9.84, 9.748], [8.854, 11.168, 4.718], [11.81, 10.554, 13.035], [6.511, 2.23, 5.076], [13.458, 4.668, 8.739], [13.935, 12.118, 1.67], [10.149, 8.762, 2.14], [2.709, 11.08, 13.897], [4.344, 1.368, 7.164], [3.103, 12.29, 3.676], [12.409, 4.2, 11.625], [13.423, 12.791, 4.868], [5.105, 4.282, 1.811], [5.524, 4.423, 12.296], [9.365, 12.943, 11.286], [3.191, 7.59, 2.52], [6.497, 9.582, 2.101], [5.087, 6.453, 9.288], [9.526, 12.454, 7.637], [2.134, 0.25, 6.912], [7.785, 8.456, 7.845]], "Se": [[9.93, 7.843, 8.608], [6.437, 5.452, 0.238], [13.603, 10.058, 0.487], [7.362, 11.682, 2.986], [4.513, 9.469, 3.397], [10.618, 9.679, 4.33], [8.886, 0.093, 9.192], [0.888, 11.016, 3.629], [7.524, 4.151, 11.026], [4.407, 2.401, 12.966], [0.009, 5.795, 10.754], [9.761, 9.892, 0.08], [1.614, 11.981, 7.408], [7.995, 7.741, 2.38], [4.635, 1.942, 9.461], [1.512, 11.066, 11.615], [6.303, 8.534, 9.731], [7.725, 10.828, 6.971], [2.501, 7.536, 0.411], [9.675, 13.316, 5.426], [8.642, 10.691, 10.891], [3.957, 5.884, 11.268], [11.805, 3.151, 9.544], [11.524, 11.359, 8.185], [6.07, 0.114, 6.09], [0.585, 1.36, 8.419], [12.259, 9.113, 11.165], [4.621, 5.808, 3.536], [1.459, 3.571, 8.02], [4.537, 3.351, 5.826]], "Te": [[8.679, 5.484, 4.621], [12.539, 6.062, 6.743], [3.609, 11.118, 6.077], [7.731, 0.114, 12.942], [2.897, 3.53, 0.714], [9.939, 2.549, 1.917], [11.759, 6.749, 2.401], [12.957, 4.042, 4.939], [10.514, 5.631, 12.682], [11.904, 13.272, 2.637], [1.167, 13.649, 10.554], [12.682, 3.208, 1.575], [1.674, 8.416, 8.877], [5.14, 11.766, 12.786], [3.426, 6.996, 7.333], [3.947, 13.576, 10.087], [9.208, 2.469, 13.264], [12.723, 6.849, 13.862], [6.102, 9.315, 13.582], [6.815, 4.661, 8.62], [3.526, 10.014, 10.417], [8.831, 3.103, 5.955], [11.788, 13.066, 12.287], [1.358, 7.444, 4.396], [1.597, 4.657, 4.184], [1.722, 13.581, 0.521], [6.745, 7.046, 5.897], [6.455, 2.101, 2.492], [13.492, 2.31, 13.123], [1.528, 0.658, 4.418]]}}, "run_times": ["a learned potential's quench at 0.5 K/ps in LAMMPS, 4 melts to a run, 4 runs (400 atoms): 6,082 to 6,176 s each on 4 vCPUs (AMD EPYC).", "a learned potential's quench of 6 small cells in LAMMPS (81 atoms): 216 s on 4 vCPUs (AMD EPYC).", "r²SCAN-D3 relaxation, 6 runs (81 atoms): 276 to 402 s each on 16 vCPUs (Intel Xeon).", "r²SCAN-D3 single point, 6 runs (81 atoms): 10 to 20 s each on 16 vCPUs (AMD EPYC, Intel Xeon).", "HSE06 single point, 6 runs (81 atoms): 37 to 50 s each on 16 vCPUs (AMD EPYC, Intel Xeon)."]}